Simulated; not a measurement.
{"formula": "Na3SiS3", "space_group": "P2_1/c", "property": "orbital make-up of the electronic states", "method": {"name": "r²SCAN, with Löwdin's projections of the states", "program": "our DFT code", "known_error": "In our tests on 61 crystals, our DFT code and VASP agreed within 0.05 eV on a centre and 1 point on a share nine times in ten, but another choice of orbitals often changes a share by 10 to 60% of itself, and typically moves a centre by 0.1 eV, or by 0.3 for an early metal's d and 0.7 for a metal's p."}, "notes": ["Our DFT code projects the states on free atoms' orbitals, made orthogonal by Löwdin's method, and our own script averages over energy, so counts and shares are approximate.", "A shell's centre is the mean energy of the middle 80% of its filled states, over all its element's atoms, and its marks are the means around their 10% and 90% points. Its count includes its share of the bonds, so a formally empty shell has one too.", "Energies are from the valence-band top, and states are counted down to −17 eV. A shell may have gaps between its marks, so its centre is a mean and needn't be a level. Weight in a distant band can pull a mark far out, and the centre too.", "The shares of the highest filled and the lowest empty state are means over any states that are degenerate with them. Those within 0.3 eV can differ, since a flatter band nearby can outweigh that state.", "The remaining notes are on the crystal's structure and ground state.", "The gap in r²SCAN is typically 20 to 30% too narrow, by our tests."], "caution": "Some of these results are doubtful; see the notes after them.", "values": {"filled_shells": {"Si 3p": {"electrons_per_atom": 2.4, "centre_eV": null, "lower_mark_eV": null, "upper_mark_eV": -1.7}, "S 3p": {"electrons_per_atom": 5.0, "centre_eV": -2.01, "lower_mark_eV": -4.4, "upper_mark_eV": -0.7}}, "shares_within_0.3_eV_of_the_valence_band_top_percent": {"S 3p": 71, "Si 3p": 16, "the rest": 12}, "shares_within_0.3_eV_of_the_conduction_band_bottom_percent": {"Si 3p": 12, "S 3p": 8, "the rest": 80}, "shares_of_the_highest_filled_state_percent": {"S 3p": 69, "Si 3p": 19, "the rest": 12}, "shares_of_the_lowest_empty_state_percent": {"Si 3p": 9, "S 3p": 2, "the rest": 89}}, "structure": {"cell": {"a": 7.939, "b": 11.151, "c": 7.761, "beta": 118.13}, "sites": [["Na", "4e", 0.0006, 0.1692, 0.0169], ["Na", "4e", 0.2277, 0.5628, 0.222], ["Na", "4e", 0.4657, 0.2217, 0.7656], ["Si", "4e", 0.3413, 0.5088, 0.8778], ["S", "4e", 0.1714, 0.1172, 0.434], ["S", "4e", 0.2529, 0.6887, 0.8866], ["S", "4e", 0.3344, 0.028, 0.1056]], "relaxed_in": "r²SCAN", "starting_structure": "a guess, made by putting other elements into another crystal's structure, and relaxing or resizing it with learned potentials"}, "ground_state": {"method": "r²SCAN", "program": "our DFT code", "energy_above_hull_meV_per_atom": 0, "magnetic_order": "none"}, "notes_on_the_results": {"notes": ["Part of Si 3p lies far down, among the s bands, which pull its lower mark down to −12.1 eV, and can pull its centre too, which comes out at −5.67 eV, so neither is given as a value.", "The rest of the states lies in shells that aren't named, such as most elements' outer s, or in no orbital, as between the atoms. At the conduction-band bottom it is so large that the named shells are a poor description. Most metals' empty p shells aren't projected on, so their neighbours' counts and shares take in part of that weight."]}, "run_times": {"this_property": ["Our DFT code, r²SCAN single point with density of states (28 atoms, 48 k-points, 320-point k-mesh for the density of states): 83 s on 16 vCPUs (Intel Xeon)."]}}